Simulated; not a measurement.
{"formula": "TlAuI6", "space_group": "P-1", "property": "orbital make-up of the electronic states", "method": {"name": "r²SCAN+rVV10, with Löwdin's projections of the states", "program": "our DFT code", "known_error": "In our tests on 61 crystals, our DFT code and VASP agreed within 0.05 eV on a centre and 1 point on a share nine times in ten, but another choice of orbitals often changes a share by 10 to 60% of itself, and typically moves a centre by 0.1 eV, or by 0.3 for an early metal's d and 0.7 for a metal's p."}, "notes": ["Our DFT code projects the states on free atoms' orbitals, made orthogonal by Löwdin's method, and our own script averages over energy, so counts and shares are approximate.", "A shell's centre is the mean energy of the middle 80% of its filled states, over all its element's atoms, and its marks are the means around their 10% and 90% points. Its count includes its share of the bonds, so a formally empty shell has one too.", "Energies are from the valence-band top, and states are counted down to −12 eV, or −17 for Tl 6s, Tl 6p and I 5p. A shell may have gaps between its marks, so its centre is a mean and needn't be a level. Weight in a distant band can pull a mark far out, and the centre too.", "The shares of the highest filled and the lowest empty state are means over any states that are degenerate with them. Those within 0.3 eV can differ, since a flatter band nearby can outweigh that state.", "The rest of the states lies in shells that aren't named, such as most elements' outer s, or in no orbital, as between the atoms. Most metals' empty p shells aren't projected on, so their neighbours' counts and shares take in part of that weight.", "These states are calculated without spin–orbit coupling, which would split Au 5d, I 5p and Tl 6p."], "caution": "The crystal's structure or ground state is in some doubt; see the notes after the results.", "structure": {"cell": {"a": 4.772, "b": 8.829, "c": 7.876, "alpha": 91.54, "beta": 105.73, "gamma": 92.76}, "sites": [["Tl", "1a", 0, 0, 0], ["Au", "1e", 0.5, 0.5, 0], ["I", "2i", 0.2139, 0.112, 0.5906], ["I", "2i", 0.2595, 0.6294, 0.2311], ["I", "2i", 0.4156, 0.7444, 0.8093]], "relaxed_in": "r²SCAN+rVV10", "starting_structure": "a guess, made by putting other elements into another crystal's structure, and relaxing or resizing it with learned potentials"}, "values": {"filled_shells": {"Tl 6s": {"electrons_per_atom": 2.0, "centre_eV": -4.15, "lower_mark_eV": -5.3, "upper_mark_eV": -0.9}, "Tl 6p": {"electrons_per_atom": 0.9, "centre_eV": null, "lower_mark_eV": null, "upper_mark_eV": -0.9}, "Au 5d": {"electrons_per_atom": 9.3, "centre_eV": -4.22, "lower_mark_eV": -5.4, "upper_mark_eV": -2.4}, "I 5p": {"electrons_per_atom": 5.1, "centre_eV": -1.85, "lower_mark_eV": -4.5, "upper_mark_eV": -0.4}}, "shares_within_0.3_eV_of_the_valence_band_top_percent": {"I 5p": 94, "Tl 6s": 3, "Au 5d": 1, "Tl 6p": 1, "the rest": 1}, "shares_within_0.3_eV_of_the_conduction_band_bottom_percent": {"I 5p": 73, "Au 5d": 21, "Tl 6p": 2, "the rest": 4}, "shares_of_the_highest_filled_state_percent": {"I 5p": 93, "Tl 6s": 3, "Au 5d": 2, "the rest": 3}, "shares_of_the_lowest_empty_state_percent": {"I 5p": 67, "Au 5d": 22, "Tl 6p": 6, "the rest": 5}}, "ground_state": {"method": "r²SCAN+rVV10", "program": "our DFT code", "energy_above_hull_meV_per_atom": 14, "magnetic_order": "none"}, "notes_on_the_results": {"notes": ["Part of Tl 6p lies far down, among the s bands, which pull its lower mark down to −12.5 eV, and can pull its centre too, which comes out at −3.68 eV, so neither is given as a value.", "The remaining notes are on the crystal's structure and ground state.", "Learned potentials relaxed some other structures of this formula and put them higher, and DFT didn't calculate them, so one may still be lower.", "In our tests on compounds of Rh, Ir, Pd, Pt or Au with oxygen or a halogen, so narrow a gap in r²SCAN+rVV10 was typically 45 to 65% narrower than HSE06's, which may itself be too wide."]}, "run_times": {"this_property": ["Our DFT code, r²SCAN+rVV10 single point with density of states (8 atoms, 112 k-points, 672-point k-mesh for the density of states): 61 s on 16 vCPUs (Intel Xeon)."]}}